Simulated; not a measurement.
{"formula": "Na2MgO2", "space_group": "P2_1/c", "property": "band gap", "method": {"name": "HSE06, without phonons or spin–orbit coupling, but for the values that name the coupling", "program": "dft", "known_error": "In our tests on 150 semiconductors to which it gave 1 to 4 eV, HSE06 missed the measured gap by 0.3 eV on average, and was up to about 1 eV too narrow in ionic ones."}, "caution": "The crystal's structure or ground state is in some doubt; see the notes after the results.", "values": {"band_gap_eV": 3.91, "gap_type": "direct", "valence_top_at": "Γ", "conduction_bottom_at": "Γ", "least_direct_gap_eV": 3.91, "band_gap_with_spin_orbit_eV": 3.91}, "structure": {"cell": {"a": 7.777, "b": 5.958, "c": 5.681, "beta": 94.59}, "sites": [["Na", "4e", 0.0229, 0.2419, 0.0066], ["Na", "4e", 0.3149, 0.6422, 0.9191], ["Mg", "4e", 0.375, 0.1058, 0.8545], ["O", "4e", 0.1537, 0.5282, 0.2522], ["O", "4e", 0.4426, 0.1226, 0.1978]], "relaxed_in": "r²SCAN", "starting_structure": "a guess, made by putting other elements into another crystal's structure, and relaxing or resizing it with learned potentials"}, "ground_state": {"method": "r²SCAN", "program": "dft", "energy_above_hull_meV_per_atom": 29, "band_gap_eV": 3.02, "magnetic_order": "none"}, "notes_on_the_results": {"notes": ["Spin–orbit coupling doesn't change the gap in r²SCAN on this structure, and so is taken not to change HSE06's.", "The remaining notes are on the crystal's structure and ground state.", "Learned potentials relaxed some other structures of this formula and put them higher, and DFT didn't calculate them, so one may still be lower."]}, "run_times": {"this_property": ["HSE06 single point with band energies (20 atoms, 24 k-points, bands at 6 k-points): 13 s on 16 vCPUs (AMD EPYC).", "r²SCAN+SOC single point with band energies (20 atoms, 36 k-points, with a search for the band edges over many further k-points): 17 s on 16 vCPUs (Intel Xeon).", "Together these used 8.0 vCPU-minutes.", "Of these, the runs added for a study of the band edges with spin–orbit coupling (methods run: r²SCAN+SOC) used 4.5 vCPU-minutes.", "A calculation may also rest on runs that weren't added for it."]}}